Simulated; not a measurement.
{"material": "Fm-3m RbF(100) on Pmc2₁ InGaN₂(100) [wurtzite (11-20)]", "family": "junctions of semiconductors and insulators", "design": {"substrate": "InGaN2", "film": "RbF", "fit": 1}, "method": "One abrupt interface between two stoichiometric slabs in vacuum, at 0 K, with the film strained to the substrate. Indices are on the axes of each space group's standard setting. Each crystal was relaxed beforehand in r²SCAN+rVV10 in VASP. The learned potential PET-MAD ranked its faces and endings, and with D3 chose the arrangement, and but for magnetic metals and some other magnets set the film's thinning and inner displacements and each slab's far face, which DFT holds as they are. r²SCAN+rVV10 in our DFT code (PAW, 480 eV, dipole correction) relaxed up to 6 Å on each side of the interface, and the same atoms of each slab alone, for up to three pairs of endings. The values are those of the pair with the highest work of separation less the cost of its two cuts, which is the potential's less what the bare slabs gain in DFT. Band edges are those of the unstrained bulk crystals in HSE06, plus any spin–orbit shift from r²SCAN in VASP, lined up by the atoms' potentials in each slab's middle, and followed to the interface along any field there.", "check_against_measurements": {"summary": "The valence offsets were compared with published measurements on 103 pairs, whatever face was measured, and the conduction offsets on 40, many of them derived from measured gaps. They were 0.91 and 0.93 eV off (root mean square). Half of the valence offsets were within 0.38 eV, but 19 missed by over 1 eV, and the worst by 3.9 eV. Sorted afterwards, those with a face that is said to be made neutral by a partly filled plane, or with a warning of a field, did no better than predicting no change, and those with a gap of over 6 eV were about 1.2 eV off. The work and the dipole are unchecked. About a fifth of the library was added after this comparison: most of its magnets, ordered alloys and semimetals, every crystal of over 24 atoms, and those with Pr, Nd or a noble gas.", "properties": {"valence offset": {"bar": "missed, with a mean error in a change of 0.92 eV, against a bar of 0.35 and 1.76 for predicting no change", "least_change_taken_as_resolved": "0.95 eV"}, "conduction offset": {"bar": "missed, with a mean error in a change of 0.70 eV, against a bar of 0.35 and 1.42 for predicting no change", "least_change_taken_as_resolved": "0.95 eV"}}}, "known_limit": "Our DFT code often warns that a k-mesh, which is shifted off Γ, lacks the crystal's symmetry. For 107 bulk crystals with that warning, the HSE06 gaps were within 0.1 eV of VASP's. Its effect on the slabs is untested.", "warnings": ["Under this face, InGaN₂'s ordered cell has planes with unlike shares of In and Ga, where a random alloy's are alike. So its bare levels and the values belong to this ordering and ending, and needn't be the alloy's.", "InGaN₂ is a small ordered cell, which stands for a crystal whose mixed atoms are usually disordered. Its gap and band edges may differ from a random one's by a few tenths of an eV.", "Nothing tests how far the two crystals would react in time, or whether this interface could be grown. Other faces, endings or oxygen contents can give very different values."], "substrate": {"formula": "InGaN2", "space_group": "Pmc2_1", "lattice_lengths_A": [3.341, 5.848, 5.45], "face": "(100)", "cells_in_the_ending": 1, "outer_planes_before_relaxing": "In₂N₂, Ga₂N₂ at 1.7 Å", "on_the_relaxed_bare_face": "each element's outermost atom lies at a depth of 0.0 Å for N, 0.1 Å for In and 1.6 Å for Ga", "hse06_gap_eV": 1.59, "r2scan_rvv10_gap_without_spin_orbit_coupling_eV": 0.82, "spin_orbit_coupling_included": true, "bare_ionisation_energy_eV": 5.53, "bare_electron_affinity_eV": 3.94}, "film": {"formula": "RbF", "space_group": "Fm-3m", "lattice_lengths_A": [5.588, 5.588, 5.588], "face": "(100)", "cells_in_the_ending": 1, "outer_planes_before_relaxing": "RbF, RbF at 2.8 Å", "on_the_relaxed_bare_face": "each element's outermost atom lies at a depth of 0.0 Å for Rb and 0.1 Å for F", "note": "The lattice lengths are the unstrained crystal's, and the bare levels the strained film's.", "hse06_gap_eV": 7.74, "r2scan_rvv10_gap_without_spin_orbit_coupling_eV": 6.35, "spin_orbit_coupling_included": true, "bare_ionisation_energy_eV": 7.33, "bare_electron_affinity_eV": -0.42}, "fit": "2 cells of RbF(100) on 1 of InGaN₂(100), with [010] along [001], in 31.9 Å² and 84 atoms; the film is strained by +4.7% and −2.5% in the plane and −0.1% along its normal", "values": {"valence_offset_eV": -4.67, "conduction_offset_eV": 1.48, "work_of_separation_J_per_m2": 0.98, "shortest_distance_across_A": 2.37, "interface_dipole_eV": -2.88, "alignment": "straddling (type I), with the lower conduction edge in InGaN₂ and the higher valence edge in InGaN₂"}, "standard_errors": {}, "definitions": {"valence_offset_eV": "The film's valence edge less the substrate's.", "conduction_offset_eV": "The film's conduction edge less the substrate's.", "work_of_separation_J_per_m2": "The energy to part the interface into two relaxed slabs, with the film still strained.", "shortest_distance_across_A": "The shortest distance between an atom of the substrate and one of the film.", "interface_dipole_eV": "How far joining raises the film's levels against the substrate's, from where a common vacuum level puts them."}, "search": ["the learned potential PET-MAD, with D3's dispersion, relaxed 32 placings of 2 pairs of endings, and has a work of separation of 1.01 J/m² for this one", "InGaN₂ ends, before relaxing and in one cell of its face, in In₂N₂, Ga₂N₂ at 1.7 Å", "RbF ends, before relaxing and in one cell of its face, in RbF, RbF at 2.8 Å", "InGaN₂'s indices are on its ordered cell's axes, and its (100) is the (11-20) face of its parent wurtzite"], "other_endings": ["in the same DFT with InGaN₂ ending in Ga₂N₂, In₂N₂ at 1.7 Å, which ranks 0.21 J/m² behind: valence offset −4.38 eV, conduction offset +1.77 eV, dipole −3.77 eV and work of separation 0.78 J/m², with a bare ionisation energy of 6.71 eV for InGaN₂ and F–Ga nearest across (its joined cell's furthest atom, of F, moved 1.09 Å)"], "bonding": "shortest distance across 2.37 Å (F–In, the film's atom first); contacts within 1.17 times their covalent radii and 0.7 Å of both atoms' shortest: Rb–N 6.3 per nm² at 2.69 Å", "structure": {"cell_A": [[5.45, 0.0, 0.0], [0.0, 5.848, 0.0], [0.0, 0.0, 56.0]], "symbols": "Ga Ga N N In In N N Ga Ga N N In In N N Ga Ga N N In In N N Ga Ga N N In In N N Ga Ga N N In In N N Ga Ga N N In In N N Ga Ga N N In In N N Rb F Rb F Rb F Rb F Rb F Rb F Rb F Rb F Rb F Rb F Rb F Rb F Rb F Rb F", "substrate_atoms": 56, "positions_from_the_learned_potential_A": [[2.82, 3.64, 7.81], [0.09, 2.21, 7.81], [4.62, 3.78, 7.48], [1.89, 2.07, 7.48], [5.43, 4.88, 9.12], [2.7, 0.97, 9.12], [2.15, 4.76, 9.22], [4.87, 1.09, 9.22], [2.74, 3.85, 10.9], [0.01, 2.0, 10.9], [4.68, 3.78, 10.84], [1.96, 2.07, 10.84], [0.0, 4.84, 12.53], [2.73, 1.01, 12.53], [2.17, 4.77, 12.53], [4.9, 1.08, 12.53], [2.73, 3.86, 14.2], [0.01, 1.99, 14.2], [4.68, 3.76, 14.2], [1.95, 2.09, 14.2], [0.0, 4.84, 15.87], [2.73, 1.01, 15.87], [2.17, 4.77, 15.87], [4.9, 1.08, 15.87], [2.73, 3.86, 17.54], [0.01, 1.99, 17.54], [4.68, 3.76, 17.54], [1.95, 2.09, 17.54], [0.0, 4.84, 19.21], [2.73, 1.01, 19.21], [2.17, 4.77, 19.21], [4.9, 1.08, 19.21], [2.73, 3.86, 20.88], [0.01, 1.99, 20.88], [4.68, 3.76, 20.88], [1.95, 2.09, 20.88], [0.0, 4.84, 22.55], [2.73, 1.01, 22.55], [2.17, 4.77, 22.55], [4.9, 1.08, 22.55], [2.73, 3.86, 24.22], [0.01, 1.99, 24.22], [4.68, 3.76, 24.22], [1.95, 2.09, 24.22], [5.44, 4.83, 25.91], [2.72, 1.01, 25.91], [2.17, 4.77, 25.86], [4.89, 1.08, 25.86], [2.7, 3.89, 27.56], [5.43, 1.96, 27.56], [4.65, 3.74, 27.59], [1.93, 2.11, 27.59], [0.04, 4.89, 29.17], [2.77, 0.95, 29.17], [2.13, 4.8, 29.14], [4.86, 1.05, 29.14], [5.27, 1.44, 48.52], [5.27, 4.36, 48.47], [5.28, 4.37, 45.72], [2.54, 4.36, 45.75], [5.27, 1.44, 42.93], [5.27, 4.36, 42.93], [5.27, 4.36, 40.14], [2.54, 4.36, 40.14], [5.27, 1.44, 37.35], [5.27, 4.36, 37.35], [5.26, 4.38, 34.61], [5.25, 1.45, 34.54], [5.29, 1.6, 31.78], [5.25, 4.44, 31.41], [2.54, 4.36, 48.52], [2.54, 1.43, 48.47], [2.55, 1.45, 45.72], [5.27, 1.44, 45.75], [2.54, 4.36, 42.93], [2.54, 1.44, 42.93], [2.54, 1.44, 40.14], [5.27, 1.44, 40.14], [2.54, 4.36, 37.35], [2.54, 1.44, 37.35], [2.53, 1.42, 34.6], [2.53, 4.35, 34.54], [2.56, 4.24, 31.78], [2.53, 1.4, 31.42]], "relaxed_positions_A": [[2.82, 3.64, 7.81], [0.09, 2.21, 7.81], [4.62, 3.78, 7.48], [1.89, 2.07, 7.48], [5.43, 4.88, 9.12], [2.7, 0.97, 9.12], [2.15, 4.76, 9.22], [4.87, 1.09, 9.22], [2.74, 3.85, 10.9], [0.01, 2.0, 10.9], [4.68, 3.78, 10.84], [1.96, 2.07, 10.84], [0.0, 4.84, 12.53], [2.73, 1.01, 12.53], [2.17, 4.77, 12.53], [4.9, 1.08, 12.53], [2.73, 3.86, 14.2], [0.01, 1.99, 14.2], [4.68, 3.76, 14.2], [1.95, 2.09, 14.2], [0.0, 4.84, 15.87], [2.73, 1.01, 15.87], [2.17, 4.77, 15.87], [4.9, 1.08, 15.87], [2.73, 3.86, 17.54], [0.01, 1.99, 17.54], [4.68, 3.76, 17.54], [1.95, 2.09, 17.54], [0.0, 4.84, 19.21], [2.73, 1.01, 19.21], [2.17, 4.77, 19.21], [4.9, 1.08, 19.21], [2.73, 3.86, 20.88], [0.01, 1.99, 20.88], [4.68, 3.76, 20.88], [1.95, 2.09, 20.88], [0.0, 4.84, 22.55], [2.73, 1.01, 22.55], [2.17, 4.77, 22.55], [4.9, 1.08, 22.55], [2.73, 3.86, 24.22], [0.01, 1.99, 24.22], [4.68, 3.76, 24.22], [1.95, 2.09, 24.22], [5.44, 4.83, 25.9], [2.72, 1.02, 25.9], [2.17, 4.77, 25.87], [4.89, 1.08, 25.87], [2.71, 3.88, 27.56], [5.43, 1.96, 27.56], [4.66, 3.74, 27.6], [1.93, 2.1, 27.6], [0.06, 4.9, 29.17], [2.78, 0.95, 29.17], [2.15, 4.79, 29.15], [4.87, 1.05, 29.15], [5.27, 1.44, 48.45], [5.27, 4.37, 48.4], [5.28, 4.38, 45.65], [2.55, 4.37, 45.68], [5.27, 1.44, 42.86], [5.27, 4.37, 42.86], [5.27, 4.37, 40.07], [2.54, 4.37, 40.07], [5.27, 1.44, 37.28], [5.27, 4.37, 37.28], [5.27, 4.4, 34.46], [5.27, 1.47, 34.55], [5.32, 1.63, 31.74], [5.28, 4.48, 31.49], [2.54, 4.37, 48.45], [2.54, 1.44, 48.4], [2.55, 1.45, 45.65], [5.27, 1.44, 45.68], [2.54, 4.37, 42.86], [2.54, 1.44, 42.86], [2.54, 1.44, 40.07], [5.27, 1.44, 40.07], [2.54, 4.37, 37.28], [2.54, 1.44, 37.28], [2.55, 1.41, 34.46], [2.54, 4.35, 34.55], [2.6, 4.21, 31.74], [2.56, 1.36, 31.49]], "largest_force_eV_per_A": 0.064}, "run_times": ["structure search with the learned potential PET-MAD and D3 (84 atoms): 159 s on 16 vCPUs (AMD EPYC).", "r²SCAN+rVV10 potentials and edges of a bulk crystal in our DFT code, 2 runs (2 to 8 atoms): 4 to 7 s each on 16 vCPUs (AMD EPYC).", "HSE06 band edges of a bulk crystal in our DFT code, 2 runs (2 to 8 atoms): 4 to 22 s each on 16 vCPUs (AMD EPYC).", "r²SCAN+rVV10 relaxation of a slab in our DFT code, 5 runs (28 to 84 atoms): 15 to 268 s each on 16 vCPUs (AMD EPYC, Intel Xeon).", "r²SCAN+rVV10 single point of a slab in our DFT code, 5 runs (28 to 84 atoms): 16 to 83 s each on 16 vCPUs (AMD EPYC)."]}